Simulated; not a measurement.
{"material": "I4₁/a SrWO₄(001) on C2/m As₂Te₃(001)", "family": "junctions of semiconductors and insulators", "design": {"substrate": "As2Te3", "film": "SrWO4", "fit": 1}, "method": "One abrupt interface between two stoichiometric slabs in vacuum, at 0 K, with the film strained to the substrate. Indices are on the axes of each space group's standard setting. Each crystal was relaxed beforehand in r²SCAN+rVV10 in VASP. The learned potential PET-MAD ranked its faces and endings, and with D3 chose the arrangement, and but for magnetic metals and some other magnets set the film's thinning and inner displacements and each slab's far face, which DFT holds as they are. r²SCAN+rVV10 in our DFT code (PAW, 480 eV, dipole correction) relaxed up to 6 Å on each side of the interface, and the same atoms of each slab alone, for up to three pairs of endings. The values are those of the pair with the highest work of separation less the cost of its two cuts, which is the potential's less what the bare slabs gain in DFT. Band edges are those of the unstrained bulk crystals in HSE06, plus any spin–orbit shift from r²SCAN in VASP, lined up by the atoms' potentials in each slab's middle, and followed to the interface along any field there.", "check_against_measurements": {"summary": "The valence offsets were compared with published measurements on 103 pairs, whatever face was measured, and the conduction offsets on 40, many of them derived from measured gaps. They were 0.91 and 0.93 eV off (root mean square). Half of the valence offsets were within 0.38 eV, but 19 missed by over 1 eV, and the worst by 3.9 eV. Sorted afterwards, those with a face that is said to be made neutral by a partly filled plane, or with a warning of a field, did no better than predicting no change, and those with a gap of over 6 eV were about 1.2 eV off. The work and the dipole are unchecked. About a fifth of the library was added after this comparison: most of its magnets, ordered alloys and semimetals, every crystal of over 24 atoms, and those with Pr, Nd or a noble gas.", "properties": {"valence offset": {"bar": "missed, with a mean error in a change of 0.92 eV, against a bar of 0.35 and 1.76 for predicting no change", "least_change_taken_as_resolved": "0.95 eV"}, "conduction offset": {"bar": "missed, with a mean error in a change of 0.70 eV, against a bar of 0.35 and 1.42 for predicting no change", "least_change_taken_as_resolved": "0.95 eV"}}}, "known_limit": "Our DFT code often warns that a k-mesh, which is shifted off Γ, lacks the crystal's symmetry. For 107 bulk crystals with that warning, the HSE06 gaps were within 0.1 eV of VASP's. Its effect on the slabs is untested.", "warnings": ["Spin–orbit coupling may close or invert As₂Te₃'s gap, which these edges don't allow for, so they may be out by a few tenths of an eV.", "Nothing tests how far the two crystals would react in time, or whether this interface could be grown. Other faces, endings or oxygen contents can give very different values."], "substrate": {"formula": "As2Te3", "space_group": "C2/m", "lattice_lengths_A": [14.653, 4.022, 10.022], "face": "(001)", "cells_in_the_ending": 1, "outer_planes_before_relaxing": "As, Te at 1.0 Å, Te at 1.5 Å, As at 3.0 Å", "on_the_relaxed_bare_face": "each element's outermost atom lies at a depth of 0.0 Å for As and 0.8 Å for Te", "hse06_gap_eV": 0.67, "r2scan_rvv10_gap_without_spin_orbit_coupling_eV": 0.57, "spin_orbit_coupling_included": true, "bare_ionisation_energy_eV": 4.89, "bare_electron_affinity_eV": 4.23}, "film": {"formula": "SrWO4", "space_group": "I4_1/a", "lattice_lengths_A": [5.406, 5.406, 11.843], "face": "(001)", "cells_in_the_ending": 1, "outer_planes_before_relaxing": "O₂, SrW at 1.0 Å, O₂ at 2.0 Å, O₂ at 3.0 Å", "on_the_relaxed_bare_face": "each element's outermost atom lies at a depth of 0.0 Å for O, 1.0 Å for Sr and 1.0 Å for W", "note": "The lattice lengths are the unstrained crystal's, and the bare levels the strained film's.", "hse06_gap_eV": 5.95, "r2scan_rvv10_gap_without_spin_orbit_coupling_eV": 4.91, "spin_orbit_coupling_included": true, "bare_ionisation_energy_eV": 8.34, "bare_electron_affinity_eV": 2.39}, "fit": "3 cells of SrWO₄(001) on 3 of As₂Te₃(001), with [110] along [1-10], in 88.4 Å² and 216 atoms; the film is strained by +3.3% and −2.4% in the plane and −0.1% along its normal", "values": {"valence_offset_eV": -3.47, "conduction_offset_eV": 1.82, "work_of_separation_J_per_m2": 0.29, "shortest_distance_across_A": 2.91, "interface_dipole_eV": -0.02, "alignment": "straddling (type I), with the lower conduction edge in As₂Te₃ and the higher valence edge in As₂Te₃"}, "standard_errors": {}, "definitions": {"valence_offset_eV": "The film's valence edge less the substrate's.", "conduction_offset_eV": "The film's conduction edge less the substrate's.", "work_of_separation_J_per_m2": "The energy to part the interface into two relaxed slabs, with the film still strained.", "shortest_distance_across_A": "The shortest distance between an atom of the substrate and one of the film.", "interface_dipole_eV": "How far joining raises the film's levels against the substrate's, from where a common vacuum level puts them."}, "search": ["the learned potential PET-MAD, with D3's dispersion, relaxed 32 placings, and has a work of separation of 0.31 J/m² for this one", "As₂Te₃ ends, before relaxing and in one cell of its face, in As, Te at 1.0 Å, Te at 1.5 Å, As at 3.0 Å", "SrWO₄ ends, before relaxing and in one cell of its face, in O₂, SrW at 1.0 Å, O₂ at 2.0 Å, O₂ at 3.0 Å"], "other_endings": [], "bonding": "shortest distance across 2.91 Å (O–As, the film's atom first); contacts within 1.17 times their covalent radii and 0.7 Å of both atoms' shortest: none", "structure": {"cell_A": [[2.011, 7.327, 0.0], [-12.065, 0.0, 0.0], [0.0, 0.0, 64.0]], "symbols": "As Te Te As Te Te As Te Te As As Te Te As Te Te As Te Te As As Te Te As Te Te As Te Te As As Te Te As Te Te As Te Te As As Te Te As Te Te As Te Te As As Te Te As Te Te As Te Te As As Te Te As Te Te As Te Te As As Te Te As Te Te As Te Te As As Te Te As Te Te As Te Te As O O Sr W O O O O Sr W O O O O Sr W O O O O Sr W O O O O Sr W O O O O Sr W O O O O Sr W O O O O Sr W O O O O Sr W O O O O Sr W O O O O Sr W O O O O Sr W O O O O Sr W O O O O Sr W O O O O Sr W O O O O Sr W O O O O Sr W O O O O Sr W O O O O Sr W O O O O Sr W O O O O Sr W O O", "substrate_atoms": 90, "positions_from_the_learned_potential_A": [[-6.02, 6.98, 6.94], [-8.04, 2.1, 7.78], [-8.03, 5.91, 8.37], [-6.04, 1.3, 9.75], [-6.03, 3.81, 10.85], [-8.04, 0.3, 11.5], [-8.04, 2.82, 12.6], [-8.04, 5.44, 14.06], [-6.03, 1.92, 14.53], [-6.03, 4.35, 15.56], [-8.04, 0.54, 16.81], [-8.04, 2.98, 17.84], [-8.04, 6.78, 18.31], [-6.03, 2.07, 19.77], [-6.03, 4.61, 20.86], [-8.04, 1.1, 21.51], [-8.04, 3.63, 22.59], [-8.04, 6.25, 24.05], [-6.03, 2.73, 24.52], [-6.03, 5.16, 25.55], [-8.04, 1.35, 26.8], [-8.04, 3.79, 27.83], [-6.03, 0.26, 28.3], [-6.03, 2.88, 29.76], [-6.0, 5.39, 30.87], [-8.04, 1.87, 31.46], [-8.05, 4.37, 32.57], [-8.04, 7.07, 33.83], [-6.08, 3.56, 34.51], [-6.12, 5.99, 35.37], [-2.0, 6.98, 6.94], [-4.02, 2.1, 7.78], [-4.01, 5.91, 8.37], [-2.01, 1.3, 9.75], [-2.01, 3.81, 10.85], [-4.02, 0.3, 11.5], [-4.02, 2.82, 12.6], [-4.02, 5.44, 14.06], [-2.01, 1.92, 14.53], [-2.01, 4.35, 15.56], [-4.02, 0.54, 16.81], [-4.02, 2.98, 17.84], [-4.02, 6.78, 18.31], [-2.01, 2.07, 19.77], [-2.01, 4.61, 20.86], [-4.02, 1.1, 21.51], [-4.02, 3.63, 22.59], [-4.02, 6.25, 24.05], [-2.01, 2.73, 24.52], [-2.01, 5.16, 25.55], [-4.02, 1.35, 26.8], [-4.02, 3.79, 27.83], [-2.01, 0.26, 28.3], [-2.01, 2.88, 29.76], [-2.04, 5.41, 30.85], [-4.01, 1.9, 31.53], [-4.02, 4.41, 32.63], [-4.04, 7.14, 34.07], [-1.98, 3.67, 34.74], [-1.98, 6.16, 35.49], [-10.04, 6.98, 6.94], [0.0, 2.1, 7.78], [0.01, 5.91, 8.37], [-10.06, 1.3, 9.75], [-10.05, 3.81, 10.85], [-0.0, 0.3, 11.5], [-0.0, 2.82, 12.6], [-0.0, 5.44, 14.06], [-10.05, 1.92, 14.53], [-10.05, 4.35, 15.56], [-0.0, 0.54, 16.81], [-0.0, 2.98, 17.84], [0.0, 6.78, 18.31], [-10.05, 2.07, 19.77], [-10.05, 4.61, 20.86], [-0.0, 1.1, 21.51], [-0.0, 3.63, 22.59], [-0.0, 6.25, 24.05], [-10.05, 2.73, 24.52], [-10.05, 5.16, 25.55], [-0.0, 1.35, 26.8], [-0.0, 3.79, 27.83], [-10.05, 0.26, 28.3], [-10.05, 2.88, 29.76], [-10.08, 5.4, 30.84], [-0.01, 1.92, 31.51], [0.02, 4.42, 32.64], [0.07, 7.15, 34.05], [-10.08, 3.56, 34.51], [-9.94, 6.01, 35.37], [-2.1, 3.32, 57.06], [-6.6, 5.31, 57.06], [-4.35, 4.31, 56.13], [-5.36, 0.65, 56.06], [-3.5, 6.42, 55.14], [-5.2, 2.21, 55.15], [-2.9, 3.39, 54.2], [-5.8, 5.24, 54.2], [-2.0, 5.53, 53.2], [-5.68, 6.76, 53.25], [-4.22, 6.67, 52.24], [-4.46, 1.97, 52.24], [-5.8, 4.38, 51.21], [-2.89, 4.24, 51.21], [-5.35, 0.65, 50.24], [-4.34, 4.31, 50.18], [-4.45, 2.81, 49.21], [-4.25, 5.82, 49.21], [-6.59, 4.6, 48.3], [-2.1, 4.03, 48.3], [-3.0, 1.87, 47.27], [-6.69, 3.09, 47.33], [-5.23, 3.02, 46.31], [-3.45, 5.61, 46.3], [-2.11, 3.16, 45.3], [-6.58, 5.47, 45.29], [-4.34, 4.31, 44.33], [-5.35, 0.65, 44.27], [-3.44, 6.48, 43.3], [-5.25, 2.16, 43.3], [-2.91, 3.35, 42.34], [-5.78, 5.27, 42.36], [-1.99, 5.52, 41.37], [-5.68, 6.76, 41.4], [-4.2, 6.62, 40.4], [-4.49, 2.01, 40.37], [-5.89, 4.47, 39.38], [-2.79, 4.12, 39.39], [-5.36, 0.6, 38.45], [-4.34, 4.24, 38.49], [-4.51, 2.79, 37.5], [-4.17, 5.67, 37.46], [-9.48, 5.76, 57.06], [-3.92, 0.43, 57.06], [0.34, 6.76, 56.13], [-0.67, 3.09, 56.06], [-0.82, 1.54, 55.14], [-0.51, 4.65, 55.15], [-10.28, 5.83, 54.2], [-3.12, 0.36, 54.2], [-11.38, 0.65, 53.2], [-3.0, 1.87, 53.25], [-1.54, 1.78, 52.24], [0.23, 4.41, 52.24], [-1.1, 6.83, 51.21], [1.8, 6.69, 51.21], [-0.66, 3.09, 50.24], [0.35, 6.76, 50.18], [0.25, 5.25, 49.21], [-1.57, 0.94, 49.21], [-1.9, 7.04, 48.3], [-9.47, 6.48, 48.3], [-10.38, 4.31, 47.27], [-2.0, 5.54, 47.33], [-0.54, 5.47, 46.31], [-0.77, 0.72, 46.3], [-9.48, 5.6, 45.3], [-3.9, 0.58, 45.29], [0.35, 6.76, 44.33], [-0.66, 3.09, 44.27], [-0.76, 1.59, 43.3], [-0.56, 4.6, 43.3], [-10.29, 5.8, 42.33], [-3.1, 0.38, 42.34], [-11.38, 0.66, 41.37], [-3.01, 1.87, 41.36], [-1.52, 1.73, 40.38], [0.2, 4.47, 40.35], [-1.21, 6.91, 39.4], [-10.16, 6.61, 39.37], [-0.67, 3.07, 38.4], [0.33, 6.74, 38.49], [0.15, 5.29, 37.47], [-1.53, 0.83, 37.46], [-6.8, 0.87, 57.06], [0.77, 2.87, 57.06], [-9.04, 1.87, 56.13], [-8.04, 5.53, 56.06], [-8.19, 3.98, 55.14], [-7.89, 7.09, 55.15], [-7.6, 0.95, 54.2], [-10.49, 2.8, 54.2], [-6.69, 3.09, 53.2], [-10.38, 4.31, 53.25], [-8.91, 4.22, 52.24], [-7.15, 6.85, 52.24], [-10.49, 1.94, 51.21], [-7.58, 1.8, 51.21], [-8.03, 5.54, 50.24], [-9.04, 1.87, 50.18], [-9.14, 0.37, 49.21], [-8.94, 3.38, 49.21], [-11.28, 2.16, 48.3], [-6.79, 1.59, 48.3], [-5.68, 6.76, 47.27], [-11.38, 0.65, 47.33], [-9.93, 0.58, 46.31], [-8.14, 3.16, 46.3], [-6.8, 0.72, 45.3], [0.8, 3.02, 45.29], [-9.04, 1.87, 44.33], [-8.03, 5.54, 44.27], [-8.13, 4.03, 43.3], [-7.93, 7.04, 43.3], [-7.59, 0.92, 42.37], [-10.48, 2.84, 42.34], [-6.69, 3.09, 41.37], [-10.38, 4.32, 41.34], [-8.88, 4.2, 40.37], [-7.16, 6.91, 40.41], [-10.58, 2.1, 39.4], [-7.47, 1.73, 39.37], [-8.0, 5.62, 38.45], [-9.03, 1.98, 38.49], [-9.25, 0.58, 37.44], [-8.84, 3.44, 37.51]], "relaxed_positions_A": [[-6.02, 6.98, 6.94], [-8.04, 2.1, 7.78], [-8.03, 5.91, 8.37], [-6.04, 1.3, 9.75], [-6.03, 3.81, 10.85], [-8.04, 0.3, 11.5], [-8.04, 2.82, 12.6], [-8.04, 5.44, 14.06], [-6.03, 1.92, 14.53], [-6.03, 4.35, 15.56], [-8.04, 0.54, 16.81], [-8.04, 2.98, 17.84], [-8.04, 6.78, 18.31], [-6.03, 2.07, 19.77], [-6.03, 4.61, 20.86], [-8.04, 1.1, 21.51], [-8.04, 3.63, 22.59], [-8.04, 6.25, 24.05], [-6.03, 2.73, 24.52], [-6.03, 5.16, 25.55], [-8.04, 1.35, 26.8], [-8.04, 3.79, 27.83], [-6.03, 0.26, 28.3], [-6.03, 2.88, 29.76], [-6.01, 5.38, 30.89], [-8.04, 1.85, 31.44], [-8.03, 4.32, 32.59], [-8.04, 7.03, 33.77], [-6.06, 3.53, 34.51], [-6.09, 5.99, 35.33], [-2.0, 6.98, 6.94], [-4.02, 2.1, 7.78], [-4.01, 5.91, 8.37], [-2.01, 1.3, 9.75], [-2.01, 3.81, 10.85], [-4.02, 0.3, 11.5], [-4.02, 2.82, 12.6], [-4.02, 5.44, 14.06], [-2.01, 1.92, 14.53], [-2.01, 4.35, 15.56], [-4.02, 0.54, 16.81], [-4.02, 2.98, 17.84], [-4.02, 6.78, 18.31], [-2.01, 2.07, 19.77], [-2.01, 4.61, 20.86], [-4.02, 1.1, 21.51], [-4.02, 3.63, 22.59], [-4.02, 6.25, 24.05], [-2.01, 2.73, 24.52], [-2.01, 5.16, 25.55], [-4.02, 1.35, 26.8], [-4.02, 3.79, 27.83], [-2.01, 0.26, 28.3], [-2.01, 2.88, 29.76], [-2.04, 5.4, 30.89], [-4.0, 1.89, 31.49], [-4.03, 4.37, 32.6], [-4.03, 7.09, 33.96], [-1.99, 3.63, 34.73], [-1.97, 6.13, 35.43], [-10.04, 6.98, 6.94], [0.0, 2.1, 7.78], [0.01, 5.91, 8.37], [-10.06, 1.3, 9.75], [-10.05, 3.81, 10.85], [-0.0, 0.3, 11.5], [0.0, 2.82, 12.6], [0.0, 5.44, 14.06], [-10.05, 1.92, 14.53], [-10.05, 4.35, 15.56], [0.0, 0.54, 16.81], [0.0, 2.98, 17.84], [0.0, 6.78, 18.31], [-10.05, 2.07, 19.77], [-10.05, 4.61, 20.86], [0.0, 1.1, 21.51], [0.0, 3.63, 22.59], [0.0, 6.25, 24.05], [-10.05, 2.73, 24.52], [-10.05, 5.16, 25.55], [0.0, 1.35, 26.8], [0.0, 3.79, 27.83], [-10.05, 0.26, 28.3], [-10.05, 2.88, 29.76], [-10.08, 5.39, 30.88], [0.0, 1.9, 31.48], [0.04, 4.37, 32.65], [0.06, 7.1, 33.94], [-10.06, 3.54, 34.51], [-9.96, 6.02, 35.33], [-2.1, 3.32, 57.04], [-6.6, 5.32, 57.04], [-4.35, 4.32, 56.11], [-5.35, 0.65, 56.04], [-3.5, 6.43, 55.12], [-5.2, 2.21, 55.13], [-2.9, 3.4, 54.18], [-5.79, 5.24, 54.18], [-1.99, 5.54, 53.18], [-5.68, 6.76, 53.23], [-4.22, 6.67, 52.22], [-4.46, 1.97, 52.22], [-5.79, 4.39, 51.19], [-2.89, 4.25, 51.19], [-5.34, 0.65, 50.22], [-4.34, 4.32, 50.16], [-4.44, 2.82, 49.19], [-4.24, 5.82, 49.19], [-6.59, 4.6, 48.28], [-2.1, 4.04, 48.28], [-3.0, 1.88, 47.25], [-6.68, 3.1, 47.31], [-5.23, 3.03, 46.29], [-3.44, 5.61, 46.28], [-2.1, 3.17, 45.28], [-6.57, 5.47, 45.27], [-4.34, 4.32, 44.31], [-5.35, 0.65, 44.25], [-3.44, 6.48, 43.28], [-5.25, 2.16, 43.28], [-2.9, 3.35, 42.35], [-5.79, 5.28, 42.36], [-1.99, 5.53, 41.36], [-5.68, 6.76, 41.38], [-4.19, 6.62, 40.39], [-4.49, 2.02, 40.37], [-5.88, 4.48, 39.4], [-2.79, 4.11, 39.42], [-5.35, 0.62, 38.43], [-4.34, 4.26, 38.5], [-4.51, 2.81, 37.51], [-4.15, 5.68, 37.47], [-9.47, 5.76, 57.04], [-3.92, 0.43, 57.04], [0.34, 6.76, 56.11], [-0.66, 3.1, 56.04], [-0.82, 1.54, 55.12], [-0.51, 4.65, 55.13], [-10.27, 5.84, 54.18], [-3.11, 0.36, 54.18], [-11.38, 0.65, 53.18], [-3.0, 1.88, 53.23], [-1.53, 1.79, 52.22], [0.23, 4.41, 52.22], [-1.1, 6.83, 51.19], [1.81, 6.69, 51.19], [-0.65, 3.1, 50.22], [0.35, 6.76, 50.16], [0.25, 5.26, 49.19], [-1.56, 0.94, 49.19], [-1.9, 7.05, 48.28], [-9.47, 6.48, 48.28], [-10.37, 4.32, 47.25], [-1.99, 5.54, 47.31], [-0.54, 5.47, 46.29], [-0.76, 0.72, 46.28], [-9.48, 5.61, 45.28], [-3.89, 0.58, 45.27], [0.35, 6.76, 44.31], [-0.65, 3.1, 44.25], [-0.76, 1.59, 43.28], [-0.56, 4.6, 43.28], [-10.27, 5.8, 42.34], [-3.11, 0.39, 42.35], [-11.38, 0.66, 41.35], [-3.0, 1.87, 41.36], [-1.51, 1.73, 40.37], [0.2, 4.47, 40.36], [-1.2, 6.93, 39.41], [-10.17, 6.59, 39.4], [-0.67, 3.07, 38.39], [0.34, 6.74, 38.5], [0.15, 5.3, 37.48], [-1.51, 0.83, 37.47], [-6.79, 0.88, 57.04], [0.77, 2.87, 57.04], [-9.04, 1.88, 56.11], [-8.04, 5.54, 56.04], [-8.19, 3.98, 55.12], [-7.88, 7.1, 55.13], [-7.59, 0.95, 54.18], [-10.49, 2.8, 54.18], [-6.69, 3.1, 53.18], [-10.37, 4.32, 53.23], [-8.91, 4.23, 52.22], [-7.14, 6.85, 52.22], [-10.48, 1.94, 51.19], [-7.58, 1.81, 51.19], [-8.03, 5.54, 50.22], [-9.03, 1.88, 50.16], [-9.13, 0.37, 49.19], [-8.94, 3.38, 49.19], [-11.28, 2.16, 48.28], [-6.79, 1.59, 48.28], [-5.68, 6.76, 47.25], [-11.38, 0.66, 47.31], [-9.92, 0.59, 46.29], [-8.13, 3.17, 46.28], [-6.8, 0.72, 45.28], [0.8, 3.03, 45.27], [-9.03, 1.88, 44.31], [-8.03, 5.54, 44.25], [-8.13, 4.04, 43.28], [-7.93, 7.05, 43.28], [-7.58, 0.92, 42.36], [-10.48, 2.85, 42.34], [-6.69, 3.1, 41.36], [-10.37, 4.32, 41.34], [-8.87, 4.19, 40.37], [-7.16, 6.91, 40.39], [-10.58, 2.1, 39.43], [-7.47, 1.71, 39.4], [-8.0, 5.61, 38.44], [-9.02, 1.96, 38.51], [-9.24, 0.57, 37.46], [-8.82, 3.41, 37.52]], "largest_force_eV_per_A": 0.073}, "run_times": ["structure search with the learned potential PET-MAD and D3 (216 atoms): 596 s on 16 vCPUs (AMD EPYC).", "r²SCAN+rVV10 potentials and edges of a bulk crystal in our DFT code, 2 runs (10 to 12 atoms): 6 s each on 16 vCPUs (AMD EPYC).", "HSE06 band edges of a bulk crystal in our DFT code, 2 runs (10 to 12 atoms): 15 to 19 s each on 16 vCPUs (AMD EPYC, Intel Xeon).", "r²SCAN+rVV10 relaxation of a slab in our DFT code, 3 runs (90 to 216 atoms): 105 to 933 s each on 16 vCPUs (AMD EPYC, Intel Xeon).", "r²SCAN+rVV10 single point of a slab in our DFT code, 3 runs (90 to 216 atoms): 109 to 1,016 s each on 16 vCPUs (AMD EPYC, Intel Xeon)."]}